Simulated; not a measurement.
{"formula": "Gd3BiO7", "space_group": "Cmcm", "property": "band gap", "method": {"name": "HSE06, without phonons or spin–orbit coupling, but for the values that name the coupling", "program": "dft", "known_error": "In our tests on 150 semiconductors to which it gave 1 to 4 eV, HSE06 missed the measured gap by 0.3 eV on average, and was up to about 1 eV too narrow in ionic ones."}, "notes": ["That is with the moments along c, and is only an estimate, since a magnet's band edges may be other states in the two methods.", "Coordinates of k are in the reciprocal axes of the conventional cell.", "The remaining notes are on the crystal's structure and ground state.", "r²SCAN can choose the wrong magnetic order, or give one to a crystal that really has none."], "caution": "The crystal's structure or ground state is in some doubt; see the notes after the results.", "structure": {"cell": {"a": 7.6, "b": 10.774, "c": 7.704}, "sites": [["Gd", "4a", 0, 0, 0], ["Gd", "8g", 0.2342, 0.2648, 0.25], ["Bi", "4b", 0, 0.5, 0], ["O", "4c", 0, 0.1366, 0.25], ["O", "4c", 0, 0.4202, 0.25], ["O", "4c", 0, 0.8698, 0.25], ["O", "16h", 0.2052, 0.3744, 0.5298]], "relaxed_in": "r²SCAN", "starting_structure": "a guess, made by putting other elements into another crystal's structure, and relaxing or resizing it with learned potentials"}, "values": {"band_gap_eV": 2.71, "gap_type": "indirect", "valence_top_at": "zone-boundary point k = (0, 1, 0)", "conduction_bottom_at": "Γ", "least_direct_gap_eV": 2.98, "least_direct_gap_at": "Γ", "band_gap_with_spin_orbit_eV": 2.73}, "ground_state": {"method": "r²SCAN", "program": "dft", "energy_above_hull_meV_per_atom": 7, "band_gap_eV": 1.74, "band_gap_with_spin_orbit_eV": 1.76, "magnetic_order": "antiferromagnetic", "kind_of_order_is_decided_in_this_method": false}, "notes_on_the_results": {"notes": ["The gap with spin–orbit coupling is HSE06's, plus the 0.02 eV that the coupling adds to the gap in r²SCAN on this structure.", "The remaining notes are on the crystal's structure and ground state.", "The crystal lies 7 meV per atom above another structure of this formula, one built by analogy with a form of Gd₃TaO₇, in space group P-1.", "The magnetic order is undecided, since the lowest states are too close to rank with confidence."]}, "run_times": {"this_property": ["HSE06 single point with band energies (22 atoms, 36 k-points, bands at 4 k-points, spin-polarised): 2.6 min on 16 vCPUs (AMD EPYC)."]}}